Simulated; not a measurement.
{"formula": "Cm4NiRh3", "space_group": "Pmm2", "property": "plasma frequency and Fermi velocity", "method": {"name": "r²SCAN", "program": "The DFT code and BoltzTraP2 26.3.1", "known_error": "In our tests on 28 metals, its plasma frequencies missed the measured ones by 13% in the median and were mostly too high, most of all in the magnets Fe and FeSn, at 1.7 and 2.6 times the measured."}, "notes": ["BoltzTraP2 interpolated the bands from 444 irreducible k-points. The sums over the Fermi surface are at 300 K, without spin–orbit coupling. The plasma frequency is Drude's, unscreened. All electrons are taken to have one mean free path λ, which isn't calculated. Correlations that make electrons heavier are left out.", "In reality an actinide's 5f bands are much changed by spin–orbit coupling and by correlation, which are left out, so these figures are only a rough guide wherever those bands reach the Fermi level.", "These are the figures of the magnetic order that is given, and can change much with that order.", "The remaining notes are on the crystal's structure and ground state.", "Nearly all the compounds of Cm from which the hull is built are copies of like elements' compounds, so a missing competing phase is likelier than usual.", "r²SCAN can choose the wrong magnetic order in a metal."], "values": {"plasma_frequency_eV": 3.02, "rms_fermi_velocity_1e5_m_per_s": 4.14, "resistivity_times_mean_free_path_1e-16_ohm_m2": 24.0, "lowest_plasma_frequency_eV": 2.74, "highest_plasma_frequency_eV": 3.45, "resistivity_times_mean_free_path_along_best_axis_1e-16_ohm_m2": 19.2, "resistivity_times_mean_free_path_along_worst_axis_1e-16_ohm_m2": 28.1}, "structure": {"cell": {"a": 3.872, "b": 4.103, "c": 10.746}, "sites": [["Cm", "1a", 0, 0, 0], ["Cm", "1b", 0, 0.5, 0.2823], ["Cm", "1c", 0.5, 0, 0.502], ["Cm", "1d", 0.5, 0.5, 0.7816], ["Ni", "1a", 0, 0, 0.7186], ["Rh", "1b", 0, 0.5, 0.5667], ["Rh", "1c", 0.5, 0, 0.231], ["Rh", "1d", 0.5, 0.5, 0.0486]], "relaxed_in": "r²SCAN", "starting_structure": "a guess, made by putting other elements into another crystal's structure, with its cell estimated from like compounds, by learned potentials and a fit to DFT's volumes"}, "ground_state": {"method": "r²SCAN", "program": "dft", "energy_above_hull_meV_per_atom": 8, "magnetic_order": "antiferromagnetic"}, "notes_on_the_results": {"notes": ["The plasma frequency is 3.45 eV along a, 2.83 along c and 2.74 along b, with a root mean square of 3.02. On their own k-mesh, these sums have 0.44 states per eV and atom at the Fermi level.", "The resistivity times λ is 19.2 × 10⁻¹⁶ Ω m² along a, 26.9 along c and 28.1 along b, with a harmonic mean of 24.0."]}, "run_times": {"this_property": ["r²SCAN single point with band energies, 8 runs (16 atoms, 288 k-points, spin-polarised): from 2.2 min (bands at 70 k-points) to 10 min (bands at 222 k-points) on 16 vCPUs, summing to 48 min.", "BoltzTraP2, band interpolation and Boltzmann transport, 3 runs (16 atoms): from 4 s (16 bands, 70 irreducible k-points) to 7 s (16 bands, 444 irreducible k-points) on 4 vCPUs (AMD EPYC), summing to 15 s.", "Together these used 13 vCPU-hours."]}}